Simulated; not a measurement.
{"formula": "Na3TcO4", "space_group": "P2/c", "property": "Bader charges", "method": {"name": "r²SCAN, with Bader's analysis of the density", "program": "our DFT code", "known_error": "In our tests on over 100 crystals, our DFT code's and VASP's mean charges of an element differed by 0.01 e in the median, and by about 0.3 e at most, in perchlorates, where our DFT code's match a calculation with all the electrons."}, "notes": ["A Bader charge is not an oxidation state: in a salt it's usually smaller, and in an alloy it also counts how the atoms share the space.", "Our own script averages the atoms' charges, and gives any maximum of the density on a bond between two like atoms of a non-metal or metalloid to those atoms.", "The remaining notes are on the crystal's structure and ground state.", "r²SCAN can choose the wrong magnetic order, or give one to a crystal that really has none."], "caution": "The crystal's structure or ground state is in some doubt; see the notes after the results.", "values": {"mean_charges_e": {"Na": 0.87, "Tc": 2.27, "O": -1.22}, "mean_basin_volumes_Å3": {"Na": 7.8, "Tc": 10.1, "O": 14.8}}, "structure": {"cell": {"a": 5.689, "b": 6.402, "c": 5.425, "beta": 110.07}, "sites": [["Na", "2e", 0, 0.1167, 0.25], ["Na", "2e", 0, 0.6222, 0.25], ["Na", "2f", 0.5, 0.3813, 0.25], ["Tc", "2f", 0.5, 0.8709, 0.25], ["O", "4g", 0.278, 0.3281, 0.5412], ["O", "4g", 0.3039, 0.1038, 1.0037]], "relaxed_in": "r²SCAN", "starting_structure": "a guess, made by putting other elements into another crystal's structure, and relaxing or resizing it with learned potentials"}, "ground_state": {"method": "r²SCAN", "program": "our DFT code", "energy_above_hull_meV_per_atom": 0, "magnetic_order": "ferromagnetic", "kind_of_order_is_decided_in_this_method": false}, "notes_on_the_results": {"notes": ["The remaining notes are on the crystal's structure and ground state.", "Learned potentials relaxed some other structures of this formula and put them higher, and DFT didn't calculate them, so one may still be lower.", "The magnetic order is undecided, since the lowest states are too close to rank with confidence.", "The gap depends on the order: in r²SCAN and on the same k-points, another state, with opposed spins and no net moment, has a gap of 0.43 eV.", "Without a U, the gap in r²SCAN of a compound with moments on an open d shell can be several times too narrow."]}, "run_times": {"this_property": ["Our DFT code, r²SCAN single point with Bader charges (16 atoms, 480 k-points, spin-polarised): 37 s on 16 vCPUs (AMD EPYC)."]}}